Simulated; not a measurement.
{"formula": "Y3Pt2Si4", "space_group": "C2/m", "property": "orbital make-up of the electronic states", "method": {"name": "r²SCAN, with Löwdin's projections of the states", "program": "our DFT code", "known_error": "In our tests on 61 crystals, our DFT code and VASP agreed within 0.05 eV on a centre and 1 point on a share nine times in ten, but another choice of orbitals often changes a share by 10 to 60% of itself, and typically moves a centre by 0.1 eV, or by 0.3 for an early metal's d and 0.7 for a metal's p."}, "notes": ["Our DFT code projects the states on free atoms' orbitals, made orthogonal by Löwdin's method, and our own script averages over energy, so counts and shares are approximate.", "A shell's centre is the mean energy of the middle 80% of its filled states, over all its element's atoms, and its marks are the means around their 10% and 90% points. Its count includes its share of the bonds, so a formally empty shell has one too.", "Energies are from the Fermi level, and states are counted down to −12 eV, or −17 for Y 4d and Si 3p. A shell may have gaps between its marks, so its centre is a mean and needn't be a level. Weight in a distant band can pull a mark far out, and the centre too.", "Densities of states are of both spins, and are converged to about 5%, except beside narrow peaks and in dips. Those at the Fermi level are averaged over about 0.1 eV, so beside a steep edge they take in its tail.", "The rest of the states lies in shells that aren't named, such as most elements' outer s, or in no orbital, as between the atoms. Most metals' empty p shells aren't projected on, so their neighbours' counts and shares take in part of that weight.", "The d shell of Y is wide enough to take in part of the neighbours' states, so its weight in the filled states and at the Fermi level can be too high.", "These states are calculated without spin–orbit coupling, which would split Pt 5d."], "structure": {"cell": {"a": 10.804, "b": 4.108, "c": 8.152, "beta": 101.25}, "sites": [["Y", "2a", 0, 0, 0], ["Y", "4i", 0.3344, 0, 0.3344], ["Pt", "4i", 0.3912, 0, 0.7219], ["Si", "4i", 0.0534, 0, 0.3873], ["Si", "4i", 0.2759, 0, 0.9379]], "relaxed_in": "r²SCAN", "starting_structure": "a guess, made by putting other elements into a known structure and scaling its cell"}, "values": {"filled_shells": {"Y 4d": {"electrons_per_atom": 2.0, "centre_eV": -2.65, "lower_mark_eV": -7.6, "upper_mark_eV": -0.3}, "Pt 5d": {"electrons_per_atom": 9.0, "centre_eV": -4.05, "lower_mark_eV": -5.7, "upper_mark_eV": -2.1}, "Si 3p": {"electrons_per_atom": 3.0, "centre_eV": -3.36, "lower_mark_eV": -6.8, "upper_mark_eV": -0.7}}, "states_at_the_fermi_level_per_eV_per_atom": 0.4, "mean_states_per_eV_per_atom_in_ranges_from_the_fermi_level": {"−1.5 to 0 eV": 0.53, "−0.3 to 0 eV": 0.47, "0 to 0.3 eV": 0.36, "0 to 1.5 eV": 0.35}, "shares_at_the_fermi_level_percent": {"Y 4d": 46, "Si 3p": 29, "Pt 5d": 12, "the rest": 13}, "states_at_the_fermi_level_per_eV_per_atom_of_its_element": {"Y 4d": 0.55, "Pt 5d": 0.21, "Si 3p": 0.26}}, "ground_state": {"method": "r²SCAN", "program": "our DFT code", "energy_above_hull_meV_per_atom": 9, "magnetic_order": "none"}, "notes_on_the_results": {"notes": ["Within 1.5 eV of the Fermi level the density of states, per eV and atom and averaged over about 0.1 eV, is highest (0.62) at the lower end of that range. Within 1.5 eV of the Fermi level it is lowest (0.27) at the upper end of that range."]}, "run_times": {"this_property": ["Our DFT code, r²SCAN single point with density of states (9 atoms, 405 k-points, 2,601-point k-mesh for the density of states): 31 s on 16 vCPUs (AMD EPYC)."]}}